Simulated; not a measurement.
{"material": "P6₃/mmc MoSe₂(0001) on Pnna BiNbO₄(010)", "family": "junctions of semiconductors and insulators", "design": {"substrate": "BiNbO4", "film": "MoSe2", "fit": 1}, "method": "One abrupt interface between two stoichiometric slabs in vacuum, at 0 K, with the film strained to the substrate. Indices are on the axes of each space group's standard setting. Each crystal was relaxed beforehand in r²SCAN+rVV10 in VASP. The learned potential PET-MAD ranked its faces and endings, and with D3 chose the arrangement, and but for magnetic metals and some other magnets set the film's thinning and inner displacements and each slab's far face, which DFT holds as they are. r²SCAN+rVV10 in our DFT code (PAW, 480 eV, dipole correction) relaxed up to 6 Å on each side of the interface, and the same atoms of each slab alone, for up to three pairs of endings. The values are those of the pair with the highest work of separation less the cost of its two cuts, which is the potential's less what the bare slabs gain in DFT. Band edges are those of the unstrained bulk crystals in HSE06, plus any spin–orbit shift from r²SCAN in VASP, lined up by the atoms' potentials in each slab's middle, and followed to the interface along any field there.", "check_against_measurements": {"summary": "The valence offsets were compared with published measurements on 103 pairs, whatever face was measured, and the conduction offsets on 40, many of them derived from measured gaps. They were 0.91 and 0.93 eV off (root mean square). Half of the valence offsets were within 0.38 eV, but 19 missed by over 1 eV, and the worst by 3.9 eV. Sorted afterwards, those with a face that is said to be made neutral by a partly filled plane, or with a warning of a field, did no better than predicting no change, and those with a gap of over 6 eV were about 1.2 eV off. The work and the dipole are unchecked. About a fifth of the library was added after this comparison: most of its magnets, ordered alloys and semimetals, every crystal of over 24 atoms, and those with Pr, Nd or a noble gas.", "properties": {"valence offset": {"bar": "missed, with a mean error in a change of 0.92 eV, against a bar of 0.35 and 1.76 for predicting no change", "least_change_taken_as_resolved": "0.95 eV"}, "conduction offset": {"bar": "missed, with a mean error in a change of 0.70 eV, against a bar of 0.35 and 1.42 for predicting no change", "least_change_taken_as_resolved": "0.95 eV"}}}, "warnings": ["Nothing tests how far the two crystals would react in time, or whether this interface could be grown. Other faces, endings or oxygen contents can give very different values."], "caution": "Some of these results are doubtful; see the notes after them.", "substrate": {"formula": "BiNbO4", "space_group": "Pnna", "lattice_lengths_A": [5.681, 11.672, 4.98], "face": "(010)", "cells_in_the_ending": 1, "outer_planes_before_relaxing": "Bi, O₂ at 1.2 Å, O₂ at 2.2 Å, Nb₂ at 2.9 Å (the cut goes through a plane of Bi₂, and leaves it partly filled, with Bi)", "on_the_relaxed_bare_face": "each element's outermost atom lies at a depth of 0.0 Å for Bi, 0.5 Å for O and 2.1 Å for Nb", "hse06_gap_eV": 4.14, "r2scan_rvv10_gap_without_spin_orbit_coupling_eV": 3.42, "spin_orbit_coupling_included": true, "bare_ionisation_energy_eV": 5.98, "bare_electron_affinity_eV": 1.84}, "film": {"formula": "MoSe2", "space_group": "P6_3/mmc", "lattice_lengths_A": [3.31, 3.31, 13.126], "face": "(0001)", "cells_in_the_ending": 1, "outer_planes_before_relaxing": "Se, Mo at 1.7 Å", "on_the_relaxed_bare_face": "each element's outermost atom lies at a depth of 0.0 Å for Se and 1.7 Å for Mo", "note": "The lattice lengths are the unstrained crystal's, and the bare levels the strained film's.", "hse06_gap_eV": 1.4, "r2scan_rvv10_gap_without_spin_orbit_coupling_eV": 1.0, "spin_orbit_coupling_included": true, "bare_ionisation_energy_eV": 5.38, "bare_electron_affinity_eV": 3.98}, "fit": "6 cells of MoSe₂(0001) on 2 of BiNbO₄(010), with [1-100] along [100], in 56.6 Å² and 168 atoms; the film is strained by +0.3% and −0.9% in the plane and +0.4% along its normal", "values": {"valence_offset_eV": 0.62, "conduction_offset_eV": -2.12, "work_of_separation_J_per_m2": 0.26, "shortest_distance_across_A": 3.44, "interface_dipole_eV": 0.02, "alignment": "straddling (type I), with the lower conduction edge in MoSe₂ and the higher valence edge in MoSe₂"}, "standard_errors": {}, "definitions": {"valence_offset_eV": "The film's valence edge less the substrate's.", "conduction_offset_eV": "The film's conduction edge less the substrate's.", "work_of_separation_J_per_m2": "The energy to part the interface into two relaxed slabs, with the film still strained.", "shortest_distance_across_A": "The shortest distance between an atom of the substrate and one of the film.", "interface_dipole_eV": "How far joining raises the film's levels against the substrate's, from where a common vacuum level puts them."}, "search": ["the learned potential PET-MAD, with D3's dispersion, relaxed 32 placings, and has a work of separation of 0.31 J/m² for this one", "BiNbO₄ ends, before relaxing and in one cell of its face, in Bi, O₂ at 1.2 Å, O₂ at 2.2 Å, Nb₂ at 2.9 Å (the cut goes through a plane of Bi₂, and leaves it partly filled, with Bi)", "MoSe₂ ends, before relaxing and in one cell of its face, in Se, Mo at 1.7 Å"], "other_endings": [], "bonding": "shortest distance across 3.44 Å (Se–Bi, the film's atom first); contacts within 1.17 times their covalent radii and 0.7 Å of both atoms' shortest: none", "structure": {"cell_A": [[0.0, 5.681, 0.0], [-9.96, 0.0, 0.0], [0.0, 0.0, 61.44]], "symbols": "Bi O O O O Nb Nb O O O O Bi Bi O O O O Nb Nb O O O O Bi Bi O O O O Nb Nb O O O O Bi Bi O O O O Nb Nb O O O O Bi Bi O O O O Nb Nb O O O O Bi Bi O O O O Nb Nb O O O O Bi Bi O O O O Nb Nb O O O O Bi Bi O O O O Nb Nb O O O O Bi Se Mo Se Se Mo Se Se Mo Se Se Mo Se Se Mo Se Se Mo Se Se Mo Se Se Mo Se Se Mo Se Se Mo Se Se Mo Se Se Mo Se Se Mo Se Se Mo Se Se Mo Se Se Mo Se Se Mo Se Se Mo Se Se Mo Se Se Mo Se Se Mo Se Se Mo Se Se Mo Se Se Mo Se", "substrate_atoms": 96, "positions_from_the_learned_potential_A": [[-1.4, 4.16, 6.53], [-4.69, 5.04, 7.25], [-0.61, 2.34, 7.11], [-2.52, 0.7, 8.31], [-2.39, 3.71, 8.33], [-1.27, 1.89, 8.88], [-3.86, 4.85, 8.99], [-5.0, 0.7, 9.66], [-9.89, 3.49, 9.63], [-2.94, 5.19, 10.75], [-2.09, 2.36, 10.65], [-1.37, 4.26, 11.84], [-3.61, 1.42, 11.84], [-2.07, 0.47, 13.0], [-2.91, 3.31, 13.0], [-0.02, 4.88, 14.09], [-4.96, 2.04, 14.09], [-3.73, 3.7, 14.76], [-1.24, 0.86, 14.76], [-2.47, 4.88, 15.43], [-2.51, 2.04, 15.43], [-0.42, 0.47, 16.52], [-4.56, 3.31, 16.52], [-1.12, 4.26, 17.68], [-3.86, 1.42, 17.68], [-4.56, 5.21, 18.83], [-0.42, 2.37, 18.83], [-2.51, 0.8, 19.93], [-2.47, 3.64, 19.93], [-1.24, 1.98, 20.6], [-3.73, 4.82, 20.6], [-4.96, 0.8, 21.27], [-0.02, 3.64, 21.27], [-2.91, 5.21, 22.36], [-2.07, 2.37, 22.36], [-1.37, 4.26, 23.51], [-3.61, 1.42, 23.51], [-2.04, 0.47, 24.62], [-2.91, 3.34, 24.71], [-0.21, 4.68, 25.81], [-4.85, 1.93, 25.73], [-3.73, 3.67, 26.53], [-1.1, 0.71, 26.38], [-2.73, 5.12, 27.15], [-2.41, 2.03, 26.99], [-0.38, 0.46, 28.14], [-4.35, 3.1, 28.22], [-3.48, 1.19, 28.69], [-6.38, 4.16, 6.53], [-9.67, 5.04, 7.25], [-5.59, 2.34, 7.11], [-7.5, 0.7, 8.31], [-7.37, 3.71, 8.33], [-6.25, 1.89, 8.88], [-8.84, 4.85, 8.99], [-0.02, 0.7, 9.66], [-4.91, 3.49, 9.63], [-7.92, 5.19, 10.75], [-7.07, 2.36, 10.65], [-6.35, 4.26, 11.84], [-8.59, 1.42, 11.84], [-7.05, 0.47, 13.0], [-7.89, 3.31, 13.0], [-5.0, 4.88, 14.09], [-9.93, 2.04, 14.09], [-8.71, 3.7, 14.76], [-6.22, 0.86, 14.76], [-7.44, 4.88, 15.43], [-7.49, 2.04, 15.43], [-5.4, 0.47, 16.52], [-9.54, 3.31, 16.52], [-6.1, 4.26, 17.68], [-8.84, 1.42, 17.68], [-9.54, 5.21, 18.83], [-5.4, 2.37, 18.83], [-7.49, 0.8, 19.93], [-7.44, 3.64, 19.93], [-6.22, 1.98, 20.6], [-8.71, 4.82, 20.6], [-9.93, 0.8, 21.27], [-5.0, 3.64, 21.27], [-7.89, 5.21, 22.36], [-7.05, 2.37, 22.36], [-6.35, 4.26, 23.51], [-8.59, 1.42, 23.51], [-7.02, 0.47, 24.62], [-7.89, 3.34, 24.71], [-5.18, 4.69, 25.79], [-9.83, 1.92, 25.74], [-8.72, 3.65, 26.54], [-6.07, 0.72, 26.37], [-7.71, 5.1, 27.14], [-7.39, 2.02, 26.99], [-5.35, 0.47, 28.13], [-9.31, 3.08, 28.24], [-8.45, 1.15, 28.67], [-2.85, 1.36, 54.91], [-1.19, 2.3, 53.25], [-2.85, 1.36, 51.6], [-1.19, 2.29, 48.31], [-2.85, 1.35, 46.65], [-1.19, 2.29, 44.99], [-2.85, 1.35, 41.72], [-1.19, 2.29, 40.06], [-2.85, 1.35, 38.4], [-1.2, 2.31, 35.12], [-2.86, 1.36, 33.46], [-1.2, 2.31, 31.81], [-6.17, 1.36, 54.91], [-4.51, 2.3, 53.25], [-6.17, 1.36, 51.6], [-4.51, 2.29, 48.31], [-6.17, 1.35, 46.65], [-4.51, 2.29, 44.99], [-6.17, 1.35, 41.72], [-4.51, 2.29, 40.06], [-6.17, 1.35, 38.4], [-4.52, 2.31, 35.12], [-6.18, 1.36, 33.48], [-4.53, 2.31, 31.82], [-4.51, 4.2, 54.91], [-2.85, 5.14, 53.25], [-4.51, 4.2, 51.6], [-2.85, 5.13, 48.31], [-4.51, 4.19, 46.65], [-2.85, 5.13, 44.99], [-4.51, 4.19, 41.72], [-2.85, 5.13, 40.06], [-4.51, 4.19, 38.4], [-2.86, 5.15, 35.12], [-4.52, 4.21, 33.47], [-2.86, 5.14, 31.81], [-9.49, 1.36, 54.91], [-7.83, 2.3, 53.25], [-9.49, 1.36, 51.6], [-7.83, 2.29, 48.31], [-9.49, 1.35, 46.65], [-7.83, 2.29, 44.99], [-9.49, 1.35, 41.72], [-7.83, 2.29, 40.06], [-9.49, 1.35, 38.4], [-7.84, 2.31, 35.13], [-9.51, 1.37, 33.47], [-7.84, 2.33, 31.84], [-7.83, 4.2, 54.91], [-6.17, 5.14, 53.25], [-7.83, 4.2, 51.6], [-6.17, 5.13, 48.31], [-7.83, 4.19, 46.65], [-6.17, 5.13, 44.99], [-7.83, 4.19, 41.72], [-6.17, 5.13, 40.06], [-7.83, 4.19, 38.4], [-6.18, 5.15, 35.14], [-7.84, 4.22, 33.48], [-6.18, 5.15, 31.81], [-1.19, 4.2, 54.91], [-9.49, 5.14, 53.25], [-1.19, 4.2, 51.6], [-9.49, 5.13, 48.31], [-1.19, 4.19, 46.65], [-9.49, 5.13, 44.99], [-1.19, 4.19, 41.72], [-9.49, 5.13, 40.06], [-1.19, 4.19, 38.4], [-9.51, 5.15, 35.13], [-1.2, 4.2, 33.47], [-9.5, 5.15, 31.81]], "relaxed_positions_A": [[-1.4, 4.16, 6.53], [-4.69, 5.04, 7.25], [-0.61, 2.34, 7.11], [-2.52, 0.7, 8.31], [-2.39, 3.71, 8.33], [-1.27, 1.89, 8.88], [-3.86, 4.85, 8.99], [-5.0, 0.7, 9.66], [-9.89, 3.49, 9.63], [-2.94, 5.19, 10.75], [-2.09, 2.36, 10.65], [-1.37, 4.26, 11.84], [-3.61, 1.42, 11.84], [-2.07, 0.47, 13.0], [-2.91, 3.31, 13.0], [-0.02, 4.88, 14.09], [-4.96, 2.04, 14.09], [-3.73, 3.7, 14.76], [-1.24, 0.86, 14.76], [-2.47, 4.88, 15.43], [-2.51, 2.04, 15.43], [-0.42, 0.47, 16.52], [-4.56, 3.31, 16.52], [-1.12, 4.26, 17.68], [-3.86, 1.42, 17.68], [-4.56, 5.21, 18.83], [-0.42, 2.37, 18.83], [-2.51, 0.8, 19.93], [-2.47, 3.64, 19.93], [-1.24, 1.98, 20.6], [-3.73, 4.82, 20.6], [-4.96, 0.8, 21.27], [-0.02, 3.64, 21.27], [-2.91, 5.21, 22.36], [-2.07, 2.37, 22.36], [-1.37, 4.26, 23.51], [-3.61, 1.42, 23.51], [-2.04, 0.48, 24.62], [-2.9, 3.34, 24.72], [-0.21, 4.67, 25.82], [-4.85, 1.93, 25.76], [-3.73, 3.66, 26.54], [-1.1, 0.7, 26.38], [-2.75, 5.14, 27.17], [-2.41, 2.04, 27.01], [-0.39, 0.46, 28.16], [-4.32, 3.1, 28.24], [-3.47, 1.17, 28.68], [-6.38, 4.16, 6.53], [-9.67, 5.04, 7.25], [-5.59, 2.34, 7.11], [-7.5, 0.7, 8.31], [-7.37, 3.71, 8.33], [-6.25, 1.89, 8.88], [-8.84, 4.85, 8.99], [-0.02, 0.7, 9.66], [-4.91, 3.49, 9.63], [-7.92, 5.19, 10.75], [-7.07, 2.36, 10.65], [-6.35, 4.26, 11.84], [-8.59, 1.42, 11.84], [-7.05, 0.47, 13.0], [-7.89, 3.31, 13.0], [-5.0, 4.88, 14.09], [-9.93, 2.04, 14.09], [-8.71, 3.7, 14.76], [-6.22, 0.86, 14.76], [-7.44, 4.88, 15.43], [-7.49, 2.04, 15.43], [-5.4, 0.47, 16.52], [-9.54, 3.31, 16.52], [-6.1, 4.26, 17.68], [-8.84, 1.42, 17.68], [-9.54, 5.21, 18.83], [-5.4, 2.37, 18.83], [-7.49, 0.8, 19.93], [-7.44, 3.64, 19.93], [-6.22, 1.98, 20.6], [-8.71, 4.82, 20.6], [-9.93, 0.8, 21.27], [-5.0, 3.64, 21.27], [-7.89, 5.21, 22.36], [-7.05, 2.37, 22.36], [-6.35, 4.26, 23.51], [-8.59, 1.42, 23.51], [-7.01, 0.48, 24.62], [-7.88, 3.34, 24.73], [-5.19, 4.68, 25.81], [-9.83, 1.92, 25.77], [-8.71, 3.64, 26.55], [-6.07, 0.71, 26.38], [-7.72, 5.12, 27.16], [-7.39, 2.02, 27.0], [-5.35, 0.47, 28.15], [-9.29, 3.08, 28.25], [-8.45, 1.12, 28.67], [-2.86, 1.39, 54.9], [-1.2, 2.33, 53.24], [-2.86, 1.39, 51.59], [-1.2, 2.32, 48.3], [-2.86, 1.38, 46.64], [-1.2, 2.32, 44.98], [-2.86, 1.38, 41.71], [-1.2, 2.32, 40.05], [-2.86, 1.38, 38.39], [-1.21, 2.31, 35.12], [-2.86, 1.36, 33.45], [-1.2, 2.31, 31.79], [-6.18, 1.39, 54.9], [-4.52, 2.33, 53.24], [-6.18, 1.39, 51.59], [-4.52, 2.32, 48.3], [-6.18, 1.38, 46.64], [-4.52, 2.32, 44.98], [-6.18, 1.38, 41.71], [-4.52, 2.32, 40.05], [-6.18, 1.38, 38.39], [-4.52, 2.31, 35.12], [-6.18, 1.36, 33.47], [-4.53, 2.31, 31.81], [-4.52, 4.23, 54.9], [-2.86, 5.17, 53.24], [-4.52, 4.23, 51.59], [-2.86, 5.16, 48.3], [-4.52, 4.22, 46.64], [-2.86, 5.16, 44.98], [-4.52, 4.22, 41.71], [-2.86, 5.16, 40.05], [-4.52, 4.22, 38.39], [-2.86, 5.15, 35.12], [-4.53, 4.21, 33.47], [-2.86, 5.13, 31.81], [-9.5, 1.39, 54.9], [-7.84, 2.33, 53.24], [-9.5, 1.39, 51.59], [-7.84, 2.32, 48.3], [-9.5, 1.38, 46.64], [-7.84, 2.32, 44.98], [-9.5, 1.38, 41.71], [-7.84, 2.32, 40.05], [-9.5, 1.38, 38.39], [-7.85, 2.31, 35.13], [-9.51, 1.37, 33.46], [-7.84, 2.33, 31.83], [-7.84, 4.23, 54.9], [-6.18, 5.17, 53.24], [-7.84, 4.23, 51.59], [-6.18, 5.16, 48.3], [-7.84, 4.22, 46.64], [-6.18, 5.16, 44.98], [-7.84, 4.22, 41.71], [-6.18, 5.16, 40.05], [-7.84, 4.22, 38.39], [-6.18, 5.15, 35.14], [-7.84, 4.22, 33.48], [-6.18, 5.15, 31.8], [-1.2, 4.23, 54.9], [-9.5, 5.17, 53.24], [-1.2, 4.23, 51.59], [-9.5, 5.16, 48.3], [-1.2, 4.22, 46.64], [-9.5, 5.16, 44.98], [-1.2, 4.22, 41.71], [-9.5, 5.16, 40.05], [-1.2, 4.22, 38.39], [-9.51, 5.15, 35.13], [-1.2, 4.2, 33.46], [-9.5, 5.14, 31.81]], "largest_force_eV_per_A": 0.067}, "notes_on_the_results": {"known_limit": "BiNbO₄'s gap here, which adds spin–orbit shifts from r²SCAN in VASP to HSE06's edges at a set of k-points, is probably wider than HSE06's own. ", "warnings": ["BiNbO₄'s bare levels, and so the dipole, are those of its partly filled plane, and may be far from a real surface's. So may the line-up, where the crystals hardly bond."]}, "run_times": ["structure search with the learned potential PET-MAD and D3 (168 atoms): 365 s on 16 vCPUs (AMD EPYC).", "r²SCAN+rVV10 potentials and edges of a bulk crystal in our DFT code, 2 runs (6 to 24 atoms): 5 to 6 s each on 16 vCPUs (AMD EPYC).", "HSE06 band edges of a bulk crystal in our DFT code (24 atoms): 8 s on 60 vCPUs (AMD EPYC).", "HSE06 band edges of a bulk crystal in our DFT code (6 atoms): 9 s on 16 vCPUs (AMD EPYC).", "r²SCAN+rVV10 relaxation of a slab in our DFT code, 3 runs (72 to 168 atoms): 209 to 609 s each on 16 vCPUs (AMD EPYC, Intel Xeon).", "r²SCAN+rVV10 single point of a slab in our DFT code, 3 runs (72 to 168 atoms): 35 to 210 s each on 16 vCPUs (AMD EPYC)."]}